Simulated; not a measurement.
{"series": "Thermal ALD from Ru(EtCp)2 and O3 and then H2", "what_changes": "the film or its face", "about": "These values are gathered from the members' own records, and the series may have further members that aren't given here. A pair of members is compared in the methods that have both. The methods disagree on it if two put it in opposite orders, each by more than any stated margin, and it's otherwise too close to tell if one is within that margin. Signs are counted likewise. A percentage is null where the mean size is within the margin. Agreement between methods doesn't show that they're right.", "quantities": [{"quantity": "the lowest temperature at which the film grows, limited or not, in K", "methods_and_checks": ["Our own mean-field simulations of thermal ALD on one face of the film, every 25 °C from 50 to 650 °C, with rate constants from plane-wave DFT: rev-vdW-DF2's structures and vibrations, and each functional's single points. Doses are 10 Pa of the precursor for 2 s and 100 Pa of each co-reactant for 10 s. optB88-vdW is close kin to rev-vdW-DF2, and RPBE has no dispersion, which can give a molecule a false barrier to landing. The model has only the film's own surface and buries free carbon only where a quantity says so, so it can miss the decomposition that ends a real window. It assumes that by-products never return, so that an uphill cycle can run, that a dose of Si or B limits itself, and that just one layer of a compound film can react in a cycle, and mixes freely. It also assumes that H and a co-reactant's own species don't crowd the precursor's, though in DFT's layers they do. Many windows rest on that, so a note gives rev-vdW-DF2's value with shared crowding where it differs. Each cycle has its own list of steps, whose choice can change a carbon-bearing precursor's growth hundreds of times, and decide whether there is any. A full layer can jam, since a step's products need their whole size in it, which can give a false lack of growth. Growth can be very sensitive to those sizes: making one residue 7% smaller cut one cycle's a hundredfold, and giving fragments that differ only in H their own sizes, in place of one, moved some onsets by over 200 K, in several functionals alike. Growth counts as the film's where it's near its composition, the precursor doesn't go on depositing with its residues, and no one foreign solid stays favoured, with over one atom a nm² of its foreign elements on the face, through all the doses (in unlimited growth, the precursor's) of the last cycle, or of most of the last ones where they swing. One usually is after some dose, so a real film may be impure. Growth doesn't count as self-limited where a longer dose of the precursor, or of a co-reactant with Al or Zn, was found to raise the deposit steeply, to several layers. All four functionals put every checked deposition from a halide, a carbonyl or RuO4 too far uphill, by about half of its enthalpy's mean size, so a lack of growth, or etching, may be false even where they agree. This model missed our pass mark against published processes (70% of each outcome right, and temperatures within 50 K, better than guessing their median and 75% in order). So did an earlier version, whose cases guided its changes. It ran at its own doses, on flat faces, and is fitted to no case, but wasn't built blind to any. Growth counted, self-limited or not, at any temperature that the paper tried, unless one foreign solid stayed favoured. The figures are rev-vdW-DF2's. Its new cases are too few for a pass. Of 6 processes that grew the metal, it grew it in 3, but all of those are just old cases with one more dose. In 6 that grew an oxide or a nitride, it grew no metal, but nothing else either. For 7 precursors, its temperatures of decomposition were a mean 219 K from the published ones (42% of the absolute temperature; +162 K with its sign), or 120 K (23%; +40 K) if their carbon can become graphite, against 85 K for guessing their median. Many of the published ones are only upper bounds, and one is disputed. On the old cases, which are no test of the changes, it grew the metal in 19 of the 24 that did (RPBE in 4, and rev-vdW-DF2 in 2 if every adsorbate crowds every other), and wrongly in 3 of the 11 that didn't. It was off by 78 K (16%; +58 K) in 18 lowest reported temperatures of growth, against 47 K for guessing, and by 267 K (50%; +255 K) in 8 of decomposition, or 126 K (24%; +37 K) with graphite, against 86 K. Temperatures outside 50 to 650 °C count as those ends, and without graphite 9 of the 15 precursors didn't decompose below 650 °C. Most of the processes that grew the metal burn the ligands of Ru, Rh or Ir, and none confirms the model's growth from a chloride, or of a silicide or an aluminide. The model also missed our pass mark on published processes for Co, Cu, Ni, Pt, W and four nitrides, with no silicide or aluminide among them. They were listed beforehand, but the model was then changed after runs on closely related cycles, and a few weren't calculated. In rev-vdW-DF2 it grew the metal in 13 of 15 that did (7 if every adsorbate crowds every other, and 4 in RPBE), though two of those were only a Cu precursor's own decomposition. The count stayed at 13 until more of nitrogen's steps were added, which made it 14, but that came after these results had been seen, so the gain is no test. It grew the metal in just 2 of 12 more that had been set aside as poorer tests. It grew a conducting nitride in 2 of 10 that did, and only from 450 °C. Of 28 that gave an oxide, another nitride or nothing, it wrongly grew the conductor in 11 (4 with that crowding), and nothing in 14. With O₂ or O₃ as the only co-reactant, all 12 processes of Co, Cu, Ni and W really gave oxides, but it gave the metal in 7. It was off by a mean 122 K (23% of the absolute temperature; +89 K with its sign) in 11 lowest reported temperatures of growth, most of all on the nitrides, against 79 K for guessing their median. In 11 temperatures of decomposition, many only bounds and none on Cu or Ni, it was off by 264 K (51%; +264 K), or 135 K (26%; +84 K) with graphite, against 66 K. Those figures count as 650 °C the 2 that didn't grow below that, and the 7 that didn't decompose (1 with graphite)."], "members": [{"member": "Ru(0001)", "note": "None up to 923 K in RPBE. With shared crowding, 798 K. At 300 °C rev-vdW-DF2 favours solid C after Ru(EtCp)2, by 0.58 eV an atom; and RuO2 after O3, by 0.80 eV an atom. The model keeps such atoms on top, for another dose to remove, so a real film may be less pure, or that solid. The precursor's carbon has no sink in the model's main runs, so any that stays shuts the face, and limits the growth by assumption. A lack of deposition by the precursor alone, or a window's upper end, is therefore no sign that it's stable. In the other limit, if its carbon can also become graphite with no barrier, which may be too easy, the precursor alone first goes on depositing at 250 °C in rev-vdW-DF2. Only bare C atoms and chains become graphite, so any other fragments can jam the face, and delay that by over 100 K. Up to 400 °C the film is etched as RuO4 in only some functionals (350 to 400 °C in RPBE), so that may be their error.", "rev-vdW-DF2": 448.0, "r²SCAN+rVV10": 473.0, "optB88-vdW": 448.0}, {"member": "Ru(10-11)", "note": "None up to 923 K in RPBE. With shared crowding, 598 K. At 300 °C rev-vdW-DF2 favours solid C after Ru(EtCp)2, by 0.47 eV an atom; and RuO2 after O3, by 0.71 eV an atom. The model keeps such atoms on top, for another dose to remove, so a real film may be less pure, or that solid. The precursor's carbon has no sink in the model's main runs, so any that stays shuts the face, and limits the growth by assumption. A lack of deposition by the precursor alone, or a window's upper end, is therefore no sign that it's stable. In the other limit, if its carbon can also become graphite with no barrier, which may be too easy, the precursor alone first goes on depositing at 325 °C in rev-vdW-DF2. Only bare C atoms and chains become graphite, so any other fragments can jam the face, and delay that by over 100 K. RuO3 leaves as fast as its vapour pressure in the model allows at 650 °C in r²SCAN+rVV10. That rate is an upper bound, and the pressure can be several powers of ten off, so any etching, onset or end of growth there is unsure. Up to 400 °C the film is etched as RuO4 in only some functionals (325 to 400 °C in RPBE), so that may be their error. Near or below the simulated amounts of O*, DFT's layers rebuild the face or react, so their saturation is unsure, and a real face may go on reacting.", "rev-vdW-DF2": 448.0, "r²SCAN+rVV10": 473.0, "optB88-vdW": 473.0}, {"member": "Ru(10-15)", "note": "None up to 923 K in RPBE. With shared crowding, 573 K. At 300 °C rev-vdW-DF2 favours solid C after Ru(EtCp)2, by 0.49 eV an atom; and RuO2 after O3, by 0.68 eV an atom. The model keeps such atoms on top, for another dose to remove, so a real film may be less pure, or that solid. In the model all sites are alike, and each fragment and top has the best place that was found, so on this face every site can act as the step's edge, and the terraces have no paths of their own. As the precursor lands, a ligand already lets go of much of its hold on the metal, so its binding includes that, and its first barriers aren't those of the whole molecule. Whether a search finds such a form is partly chance, and can make similar precursors' binding differ by over 2 eV. The precursor's carbon has no sink in the model's main runs, so any that stays shuts the face, and limits the growth by assumption. A lack of deposition by the precursor alone, or a window's upper end, is therefore no sign that it's stable. In the other limit, if its carbon can also become graphite with no barrier, which may be too easy, the precursor alone first goes on depositing at 300 °C in rev-vdW-DF2. Only bare C atoms and chains become graphite, so any other fragments can jam the face, and delay that by over 100 K. RuO2 or RuO3 leaves as fast as its vapour pressure in the model allows at 550 to 650 °C in rev-vdW-DF2; 600 to 650 °C in r²SCAN+rVV10; 525 to 650 °C in optB88-vdW; 400 to 600 °C in RPBE. That rate is an upper bound, and the pressure can be several powers of ten off, so any etching, onset or end of growth there is unsure. Up to 400 °C the film is etched as RuO4 in only some functionals (200 to 400 °C in RPBE), so that may be their error.", "rev-vdW-DF2": 448.0, "r²SCAN+rVV10": 473.0, "optB88-vdW": 448.0}], "agreement": {"margin": 25.0, "all methods": {"on_each_member's_sign": {"agree": 3, "disagree": 0}, "on_each_pair's_order": {"agree": 0, "disagree": 0, "too_close_to_tell": 3}}, "r²SCAN+rVV10 against rev-vdW-DF2": {"on_each_member's_sign": {"agree": 3, "disagree": 0}, "on_each_pair's_order": {"agree": 0, "disagree": 0, "too_close_to_tell": 3}, "mean_difference": 25.0, "mean_absolute_difference_as_percent_of_the_mean_size": 5.6, "mean_absolute_difference_in_changes_between_members_as_percent_of_their_mean_size": null}, "optB88-vdW against rev-vdW-DF2": {"on_each_member's_sign": {"agree": 3, "disagree": 0}, "on_each_pair's_order": {"agree": 0, "disagree": 0, "too_close_to_tell": 3}, "mean_difference": 8.33, "mean_absolute_difference_as_percent_of_the_mean_size": 1.9, "mean_absolute_difference_in_changes_between_members_as_percent_of_their_mean_size": null}}}, {"quantity": "the lowest temperature at which one dose of the precursor by itself leaves a C atom a nm² in broken ligands, in K", "methods_and_checks": ["Our own mean-field simulations of thermal ALD on one face of the film, every 25 °C from 50 to 650 °C, with rate constants from plane-wave DFT: rev-vdW-DF2's structures and vibrations, and each functional's single points. Doses are 10 Pa of the precursor for 2 s and 100 Pa of each co-reactant for 10 s. optB88-vdW is close kin to rev-vdW-DF2, and RPBE has no dispersion, which can give a molecule a false barrier to landing. The model has only the film's own surface and buries free carbon only where a quantity says so, so it can miss the decomposition that ends a real window. It assumes that by-products never return, so that an uphill cycle can run, that a dose of Si or B limits itself, and that just one layer of a compound film can react in a cycle, and mixes freely. It also assumes that H and a co-reactant's own species don't crowd the precursor's, though in DFT's layers they do. Many windows rest on that, so a note gives rev-vdW-DF2's value with shared crowding where it differs. Each cycle has its own list of steps, whose choice can change a carbon-bearing precursor's growth hundreds of times, and decide whether there is any. A full layer can jam, since a step's products need their whole size in it, which can give a false lack of growth. Growth can be very sensitive to those sizes: making one residue 7% smaller cut one cycle's a hundredfold, and giving fragments that differ only in H their own sizes, in place of one, moved some onsets by over 200 K, in several functionals alike. Growth counts as the film's where it's near its composition, the precursor doesn't go on depositing with its residues, and no one foreign solid stays favoured, with over one atom a nm² of its foreign elements on the face, through all the doses (in unlimited growth, the precursor's) of the last cycle, or of most of the last ones where they swing. One usually is after some dose, so a real film may be impure. Growth doesn't count as self-limited where a longer dose of the precursor, or of a co-reactant with Al or Zn, was found to raise the deposit steeply, to several layers. All four functionals put every checked deposition from a halide, a carbonyl or RuO4 too far uphill, by about half of its enthalpy's mean size, so a lack of growth, or etching, may be false even where they agree. This model missed our pass mark against published processes (70% of each outcome right, and temperatures within 50 K, better than guessing their median and 75% in order). So did an earlier version, whose cases guided its changes. It ran at its own doses, on flat faces, and is fitted to no case, but wasn't built blind to any. Growth counted, self-limited or not, at any temperature that the paper tried, unless one foreign solid stayed favoured. The figures are rev-vdW-DF2's. Its new cases are too few for a pass. Of 6 processes that grew the metal, it grew it in 3, but all of those are just old cases with one more dose. In 6 that grew an oxide or a nitride, it grew no metal, but nothing else either. For 7 precursors, its temperatures of decomposition were a mean 219 K from the published ones (42% of the absolute temperature; +162 K with its sign), or 120 K (23%; +40 K) if their carbon can become graphite, against 85 K for guessing their median. Many of the published ones are only upper bounds, and one is disputed. On the old cases, which are no test of the changes, it grew the metal in 19 of the 24 that did (RPBE in 4, and rev-vdW-DF2 in 2 if every adsorbate crowds every other), and wrongly in 3 of the 11 that didn't. It was off by 78 K (16%; +58 K) in 18 lowest reported temperatures of growth, against 47 K for guessing, and by 267 K (50%; +255 K) in 8 of decomposition, or 126 K (24%; +37 K) with graphite, against 86 K. Temperatures outside 50 to 650 °C count as those ends, and without graphite 9 of the 15 precursors didn't decompose below 650 °C. Most of the processes that grew the metal burn the ligands of Ru, Rh or Ir, and none confirms the model's growth from a chloride, or of a silicide or an aluminide. The model also missed our pass mark on published processes for Co, Cu, Ni, Pt, W and four nitrides, with no silicide or aluminide among them. They were listed beforehand, but the model was then changed after runs on closely related cycles, and a few weren't calculated. In rev-vdW-DF2 it grew the metal in 13 of 15 that did (7 if every adsorbate crowds every other, and 4 in RPBE), though two of those were only a Cu precursor's own decomposition. The count stayed at 13 until more of nitrogen's steps were added, which made it 14, but that came after these results had been seen, so the gain is no test. It grew the metal in just 2 of 12 more that had been set aside as poorer tests. It grew a conducting nitride in 2 of 10 that did, and only from 450 °C. Of 28 that gave an oxide, another nitride or nothing, it wrongly grew the conductor in 11 (4 with that crowding), and nothing in 14. With O₂ or O₃ as the only co-reactant, all 12 processes of Co, Cu, Ni and W really gave oxides, but it gave the metal in 7. It was off by a mean 122 K (23% of the absolute temperature; +89 K with its sign) in 11 lowest reported temperatures of growth, most of all on the nitrides, against 79 K for guessing their median. In 11 temperatures of decomposition, many only bounds and none on Cu or Ni, it was off by 264 K (51%; +264 K), or 135 K (26%; +84 K) with graphite, against 66 K. Those figures count as 650 °C the 2 that didn't grow below that, and the 7 that didn't decompose (1 with graphite)."], "members": [{"member": "Ru(0001)", "note": "None up to 923 K in RPBE. Perhaps lower in rev-vdW-DF2, r²SCAN+rVV10 and optB88-vdW. The precursor's carbon has no sink in the model's main runs, so any that stays shuts the face, and limits the growth by assumption. A lack of deposition by the precursor alone, or a window's upper end, is therefore no sign that it's stable. In the other limit, if its carbon can also become graphite with no barrier, which may be too easy, the precursor alone first goes on depositing at 250 °C in rev-vdW-DF2. Only bare C atoms and chains become graphite, so any other fragments can jam the face, and delay that by over 100 K.", "rev-vdW-DF2": 323.0, "r²SCAN+rVV10": 323.0, "optB88-vdW": 323.0}, {"member": "Ru(10-11)", "note": "None up to 923 K in RPBE. Perhaps lower in rev-vdW-DF2, r²SCAN+rVV10 and optB88-vdW. The precursor's carbon has no sink in the model's main runs, so any that stays shuts the face, and limits the growth by assumption. A lack of deposition by the precursor alone, or a window's upper end, is therefore no sign that it's stable. In the other limit, if its carbon can also become graphite with no barrier, which may be too easy, the precursor alone first goes on depositing at 325 °C in rev-vdW-DF2. Only bare C atoms and chains become graphite, so any other fragments can jam the face, and delay that by over 100 K.", "rev-vdW-DF2": 323.0, "r²SCAN+rVV10": 323.0, "optB88-vdW": 323.0}, {"member": "Ru(10-15)", "note": "Perhaps lower in rev-vdW-DF2, r²SCAN+rVV10 and optB88-vdW. In the model all sites are alike, and each fragment and top has the best place that was found, so on this face every site can act as the step's edge, and the terraces have no paths of their own. As the precursor lands, a ligand already lets go of much of its hold on the metal, so its binding includes that, and its first barriers aren't those of the whole molecule. Whether a search finds such a form is partly chance, and can make similar precursors' binding differ by over 2 eV. The precursor's carbon has no sink in the model's main runs, so any that stays shuts the face, and limits the growth by assumption. A lack of deposition by the precursor alone, or a window's upper end, is therefore no sign that it's stable. In the other limit, if its carbon can also become graphite with no barrier, which may be too easy, the precursor alone first goes on depositing at 300 °C in rev-vdW-DF2. Only bare C atoms and chains become graphite, so any other fragments can jam the face, and delay that by over 100 K.", "rev-vdW-DF2": 323.0, "r²SCAN+rVV10": 323.0, "optB88-vdW": 323.0, "RPBE": 548.0}], "agreement": {"margin": 25.0, "all methods but RPBE": {"on_each_member's_sign": {"agree": 3, "disagree": 0}, "on_each_pair's_order": {"agree": 0, "disagree": 0, "too_close_to_tell": 3}}, "all methods": {"on_each_member's_sign": {"agree": 3, "disagree": 0}, "on_each_pair's_order": {"agree": 0, "disagree": 0, "too_close_to_tell": 3}}, "r²SCAN+rVV10 against rev-vdW-DF2": {"on_each_member's_sign": {"agree": 3, "disagree": 0}, "on_each_pair's_order": {"agree": 0, "disagree": 0, "too_close_to_tell": 3}, "mean_difference": 0.0, "mean_absolute_difference_as_percent_of_the_mean_size": 0.0, "mean_absolute_difference_in_changes_between_members_as_percent_of_their_mean_size": null}, "optB88-vdW against rev-vdW-DF2": {"on_each_member's_sign": {"agree": 3, "disagree": 0}, "on_each_pair's_order": {"agree": 0, "disagree": 0, "too_close_to_tell": 3}, "mean_difference": 0.0, "mean_absolute_difference_as_percent_of_the_mean_size": 0.0, "mean_absolute_difference_in_changes_between_members_as_percent_of_their_mean_size": null}}}, {"quantity": "the lowest temperature at which the precursor by itself goes on depositing if its carbon can also become graphite with no barrier, in K", "methods_and_checks": ["Our own mean-field simulations of thermal ALD on one face of the film, every 25 °C from 50 to 650 °C, with rate constants from plane-wave DFT: rev-vdW-DF2's structures and vibrations, and each functional's single points. Doses are 10 Pa of the precursor for 2 s and 100 Pa of each co-reactant for 10 s. optB88-vdW is close kin to rev-vdW-DF2, and RPBE has no dispersion, which can give a molecule a false barrier to landing. The model has only the film's own surface and buries free carbon only where a quantity says so, so it can miss the decomposition that ends a real window. It assumes that by-products never return, so that an uphill cycle can run, that a dose of Si or B limits itself, and that just one layer of a compound film can react in a cycle, and mixes freely. It also assumes that H and a co-reactant's own species don't crowd the precursor's, though in DFT's layers they do. Many windows rest on that, so a note gives rev-vdW-DF2's value with shared crowding where it differs. Each cycle has its own list of steps, whose choice can change a carbon-bearing precursor's growth hundreds of times, and decide whether there is any. A full layer can jam, since a step's products need their whole size in it, which can give a false lack of growth. Growth can be very sensitive to those sizes: making one residue 7% smaller cut one cycle's a hundredfold, and giving fragments that differ only in H their own sizes, in place of one, moved some onsets by over 200 K, in several functionals alike. Growth counts as the film's where it's near its composition, the precursor doesn't go on depositing with its residues, and no one foreign solid stays favoured, with over one atom a nm² of its foreign elements on the face, through all the doses (in unlimited growth, the precursor's) of the last cycle, or of most of the last ones where they swing. One usually is after some dose, so a real film may be impure. Growth doesn't count as self-limited where a longer dose of the precursor, or of a co-reactant with Al or Zn, was found to raise the deposit steeply, to several layers. All four functionals put every checked deposition from a halide, a carbonyl or RuO4 too far uphill, by about half of its enthalpy's mean size, so a lack of growth, or etching, may be false even where they agree. This model missed our pass mark against published processes (70% of each outcome right, and temperatures within 50 K, better than guessing their median and 75% in order). So did an earlier version, whose cases guided its changes. It ran at its own doses, on flat faces, and is fitted to no case, but wasn't built blind to any. Growth counted, self-limited or not, at any temperature that the paper tried, unless one foreign solid stayed favoured. The figures are rev-vdW-DF2's. Its new cases are too few for a pass. Of 6 processes that grew the metal, it grew it in 3, but all of those are just old cases with one more dose. In 6 that grew an oxide or a nitride, it grew no metal, but nothing else either. For 7 precursors, its temperatures of decomposition were a mean 219 K from the published ones (42% of the absolute temperature; +162 K with its sign), or 120 K (23%; +40 K) if their carbon can become graphite, against 85 K for guessing their median. Many of the published ones are only upper bounds, and one is disputed. On the old cases, which are no test of the changes, it grew the metal in 19 of the 24 that did (RPBE in 4, and rev-vdW-DF2 in 2 if every adsorbate crowds every other), and wrongly in 3 of the 11 that didn't. It was off by 78 K (16%; +58 K) in 18 lowest reported temperatures of growth, against 47 K for guessing, and by 267 K (50%; +255 K) in 8 of decomposition, or 126 K (24%; +37 K) with graphite, against 86 K. Temperatures outside 50 to 650 °C count as those ends, and without graphite 9 of the 15 precursors didn't decompose below 650 °C. Most of the processes that grew the metal burn the ligands of Ru, Rh or Ir, and none confirms the model's growth from a chloride, or of a silicide or an aluminide. The model also missed our pass mark on published processes for Co, Cu, Ni, Pt, W and four nitrides, with no silicide or aluminide among them. They were listed beforehand, but the model was then changed after runs on closely related cycles, and a few weren't calculated. In rev-vdW-DF2 it grew the metal in 13 of 15 that did (7 if every adsorbate crowds every other, and 4 in RPBE), though two of those were only a Cu precursor's own decomposition. The count stayed at 13 until more of nitrogen's steps were added, which made it 14, but that came after these results had been seen, so the gain is no test. It grew the metal in just 2 of 12 more that had been set aside as poorer tests. It grew a conducting nitride in 2 of 10 that did, and only from 450 °C. Of 28 that gave an oxide, another nitride or nothing, it wrongly grew the conductor in 11 (4 with that crowding), and nothing in 14. With O₂ or O₃ as the only co-reactant, all 12 processes of Co, Cu, Ni and W really gave oxides, but it gave the metal in 7. It was off by a mean 122 K (23% of the absolute temperature; +89 K with its sign) in 11 lowest reported temperatures of growth, most of all on the nitrides, against 79 K for guessing their median. In 11 temperatures of decomposition, many only bounds and none on Cu or Ni, it was off by 264 K (51%; +264 K), or 135 K (26%; +84 K) with graphite, against 66 K. Those figures count as 650 °C the 2 that didn't grow below that, and the 7 that didn't decompose (1 with graphite)."], "members": [{"member": "Ru(0001)", "note": "No temperature can be given in RPBE. With shared crowding, 548 K. The precursor's carbon has no sink in the model's main runs, so any that stays shuts the face, and limits the growth by assumption. A lack of deposition by the precursor alone, or a window's upper end, is therefore no sign that it's stable. In the other limit, if its carbon can also become graphite with no barrier, which may be too easy, the precursor alone first goes on depositing at 250 °C in rev-vdW-DF2. Only bare C atoms and chains become graphite, so any other fragments can jam the face, and delay that by over 100 K.", "rev-vdW-DF2": 523.0, "r²SCAN+rVV10": 523.0, "optB88-vdW": 523.0}, {"member": "Ru(10-11)", "note": "No temperature can be given in RPBE. The precursor's carbon has no sink in the model's main runs, so any that stays shuts the face, and limits the growth by assumption. A lack of deposition by the precursor alone, or a window's upper end, is therefore no sign that it's stable. In the other limit, if its carbon can also become graphite with no barrier, which may be too easy, the precursor alone first goes on depositing at 325 °C in rev-vdW-DF2. Only bare C atoms and chains become graphite, so any other fragments can jam the face, and delay that by over 100 K.", "rev-vdW-DF2": 598.0, "r²SCAN+rVV10": 623.0, "optB88-vdW": 573.0}, {"member": "Ru(10-15)", "note": "In the model all sites are alike, and each fragment and top has the best place that was found, so on this face every site can act as the step's edge, and the terraces have no paths of their own. As the precursor lands, a ligand already lets go of much of its hold on the metal, so its binding includes that, and its first barriers aren't those of the whole molecule. Whether a search finds such a form is partly chance, and can make similar precursors' binding differ by over 2 eV. The precursor's carbon has no sink in the model's main runs, so any that stays shuts the face, and limits the growth by assumption. A lack of deposition by the precursor alone, or a window's upper end, is therefore no sign that it's stable. In the other limit, if its carbon can also become graphite with no barrier, which may be too easy, the precursor alone first goes on depositing at 300 °C in rev-vdW-DF2. Only bare C atoms and chains become graphite, so any other fragments can jam the face, and delay that by over 100 K.", "rev-vdW-DF2": 573.0, "r²SCAN+rVV10": 623.0, "optB88-vdW": 573.0, "RPBE": 773.0}], "agreement": {"margin": 25.0, "all methods but RPBE": {"on_each_member's_sign": {"agree": 3, "disagree": 0}, "on_each_pair's_order": {"agree": 2, "disagree": 0, "too_close_to_tell": 1}}, "all methods": {"on_each_member's_sign": {"agree": 3, "disagree": 0}, "on_each_pair's_order": {"agree": 2, "disagree": 0, "too_close_to_tell": 1}}, "r²SCAN+rVV10 against rev-vdW-DF2": {"on_each_member's_sign": {"agree": 3, "disagree": 0}, "on_each_pair's_order": {"agree": 2, "disagree": 0, "too_close_to_tell": 1}, "mean_difference": 25.0, "mean_absolute_difference_as_percent_of_the_mean_size": 4.4, "mean_absolute_difference_in_changes_between_members_as_percent_of_their_mean_size": 66.7}, "optB88-vdW against rev-vdW-DF2": {"on_each_member's_sign": {"agree": 3, "disagree": 0}, "on_each_pair's_order": {"agree": 2, "disagree": 0, "too_close_to_tell": 1}, "mean_difference": -8.33, "mean_absolute_difference_as_percent_of_the_mean_size": 1.5, "mean_absolute_difference_in_changes_between_members_as_percent_of_their_mean_size": 33.3}}}, {"quantity": "the width of the film's window of self-limited growth up to 400 °C, in K (25 for each temperature in it)", "methods_and_checks": ["Our own mean-field simulations of thermal ALD on one face of the film, every 25 °C from 50 to 650 °C, with rate constants from plane-wave DFT: rev-vdW-DF2's structures and vibrations, and each functional's single points. Doses are 10 Pa of the precursor for 2 s and 100 Pa of each co-reactant for 10 s. optB88-vdW is close kin to rev-vdW-DF2, and RPBE has no dispersion, which can give a molecule a false barrier to landing. The model has only the film's own surface and buries free carbon only where a quantity says so, so it can miss the decomposition that ends a real window. It assumes that by-products never return, so that an uphill cycle can run, that a dose of Si or B limits itself, and that just one layer of a compound film can react in a cycle, and mixes freely. It also assumes that H and a co-reactant's own species don't crowd the precursor's, though in DFT's layers they do. Many windows rest on that, so a note gives rev-vdW-DF2's value with shared crowding where it differs. Each cycle has its own list of steps, whose choice can change a carbon-bearing precursor's growth hundreds of times, and decide whether there is any. A full layer can jam, since a step's products need their whole size in it, which can give a false lack of growth. Growth can be very sensitive to those sizes: making one residue 7% smaller cut one cycle's a hundredfold, and giving fragments that differ only in H their own sizes, in place of one, moved some onsets by over 200 K, in several functionals alike. Growth counts as the film's where it's near its composition, the precursor doesn't go on depositing with its residues, and no one foreign solid stays favoured, with over one atom a nm² of its foreign elements on the face, through all the doses (in unlimited growth, the precursor's) of the last cycle, or of most of the last ones where they swing. One usually is after some dose, so a real film may be impure. Growth doesn't count as self-limited where a longer dose of the precursor, or of a co-reactant with Al or Zn, was found to raise the deposit steeply, to several layers. All four functionals put every checked deposition from a halide, a carbonyl or RuO4 too far uphill, by about half of its enthalpy's mean size, so a lack of growth, or etching, may be false even where they agree. This model missed our pass mark against published processes (70% of each outcome right, and temperatures within 50 K, better than guessing their median and 75% in order). So did an earlier version, whose cases guided its changes. It ran at its own doses, on flat faces, and is fitted to no case, but wasn't built blind to any. Growth counted, self-limited or not, at any temperature that the paper tried, unless one foreign solid stayed favoured. The figures are rev-vdW-DF2's. Its new cases are too few for a pass. Of 6 processes that grew the metal, it grew it in 3, but all of those are just old cases with one more dose. In 6 that grew an oxide or a nitride, it grew no metal, but nothing else either. For 7 precursors, its temperatures of decomposition were a mean 219 K from the published ones (42% of the absolute temperature; +162 K with its sign), or 120 K (23%; +40 K) if their carbon can become graphite, against 85 K for guessing their median. Many of the published ones are only upper bounds, and one is disputed. On the old cases, which are no test of the changes, it grew the metal in 19 of the 24 that did (RPBE in 4, and rev-vdW-DF2 in 2 if every adsorbate crowds every other), and wrongly in 3 of the 11 that didn't. It was off by 78 K (16%; +58 K) in 18 lowest reported temperatures of growth, against 47 K for guessing, and by 267 K (50%; +255 K) in 8 of decomposition, or 126 K (24%; +37 K) with graphite, against 86 K. Temperatures outside 50 to 650 °C count as those ends, and without graphite 9 of the 15 precursors didn't decompose below 650 °C. Most of the processes that grew the metal burn the ligands of Ru, Rh or Ir, and none confirms the model's growth from a chloride, or of a silicide or an aluminide. The model also missed our pass mark on published processes for Co, Cu, Ni, Pt, W and four nitrides, with no silicide or aluminide among them. They were listed beforehand, but the model was then changed after runs on closely related cycles, and a few weren't calculated. In rev-vdW-DF2 it grew the metal in 13 of 15 that did (7 if every adsorbate crowds every other, and 4 in RPBE), though two of those were only a Cu precursor's own decomposition. The count stayed at 13 until more of nitrogen's steps were added, which made it 14, but that came after these results had been seen, so the gain is no test. It grew the metal in just 2 of 12 more that had been set aside as poorer tests. It grew a conducting nitride in 2 of 10 that did, and only from 450 °C. Of 28 that gave an oxide, another nitride or nothing, it wrongly grew the conductor in 11 (4 with that crowding), and nothing in 14. With O₂ or O₃ as the only co-reactant, all 12 processes of Co, Cu, Ni and W really gave oxides, but it gave the metal in 7. It was off by a mean 122 K (23% of the absolute temperature; +89 K with its sign) in 11 lowest reported temperatures of growth, most of all on the nitrides, against 79 K for guessing their median. In 11 temperatures of decomposition, many only bounds and none on Cu or Ni, it was off by 264 K (51%; +264 K), or 135 K (26%; +84 K) with graphite, against 66 K. Those figures count as 650 °C the 2 that didn't grow below that, and the 7 that didn't decompose (1 with graphite)."], "members": [{"member": "Ru(0001)", "note": "With shared crowding, 0 K. The precursor's own deposition leaves 75 K of rev-vdW-DF2's window if its carbon can also become graphite with no barrier. At 300 °C rev-vdW-DF2 favours solid C after Ru(EtCp)2, by 0.58 eV an atom; and RuO2 after O3, by 0.80 eV an atom. The model keeps such atoms on top, for another dose to remove, so a real film may be less pure, or that solid. The precursor's carbon has no sink in the model's main runs, so any that stays shuts the face, and limits the growth by assumption. A lack of deposition by the precursor alone, or a window's upper end, is therefore no sign that it's stable. In the other limit, if its carbon can also become graphite with no barrier, which may be too easy, the precursor alone first goes on depositing at 250 °C in rev-vdW-DF2. Only bare C atoms and chains become graphite, so any other fragments can jam the face, and delay that by over 100 K. Up to 400 °C the film is etched as RuO4 in only some functionals (350 to 400 °C in RPBE), so that may be their error.", "rev-vdW-DF2": 250.0, "r²SCAN+rVV10": 225.0, "optB88-vdW": 250.0, "RPBE": 0.0}, {"member": "Ru(10-11)", "note": "With shared crowding, 100 K. The precursor's own deposition leaves 150 K of rev-vdW-DF2's window if its carbon can also become graphite with no barrier. At 300 °C rev-vdW-DF2 favours solid C after Ru(EtCp)2, by 0.47 eV an atom; and RuO2 after O3, by 0.71 eV an atom. The model keeps such atoms on top, for another dose to remove, so a real film may be less pure, or that solid. The precursor's carbon has no sink in the model's main runs, so any that stays shuts the face, and limits the growth by assumption. A lack of deposition by the precursor alone, or a window's upper end, is therefore no sign that it's stable. In the other limit, if its carbon can also become graphite with no barrier, which may be too easy, the precursor alone first goes on depositing at 325 °C in rev-vdW-DF2. Only bare C atoms and chains become graphite, so any other fragments can jam the face, and delay that by over 100 K. RuO3 leaves as fast as its vapour pressure in the model allows at 650 °C in r²SCAN+rVV10. That rate is an upper bound, and the pressure can be several powers of ten off, so any etching, onset or end of growth there is unsure. Up to 400 °C the film is etched as RuO4 in only some functionals (325 to 400 °C in RPBE), so that may be their error. Near or below the simulated amounts of O*, DFT's layers rebuild the face or react, so their saturation is unsure, and a real face may go on reacting.", "rev-vdW-DF2": 250.0, "r²SCAN+rVV10": 225.0, "optB88-vdW": 225.0, "RPBE": 0.0}, {"member": "Ru(10-15)", "note": "With shared crowding, 125 K. The precursor's own deposition leaves 125 K of rev-vdW-DF2's window if its carbon can also become graphite with no barrier. At 300 °C rev-vdW-DF2 favours solid C after Ru(EtCp)2, by 0.49 eV an atom; and RuO2 after O3, by 0.68 eV an atom. The model keeps such atoms on top, for another dose to remove, so a real film may be less pure, or that solid. In the model all sites are alike, and each fragment and top has the best place that was found, so on this face every site can act as the step's edge, and the terraces have no paths of their own. As the precursor lands, a ligand already lets go of much of its hold on the metal, so its binding includes that, and its first barriers aren't those of the whole molecule. Whether a search finds such a form is partly chance, and can make similar precursors' binding differ by over 2 eV. The precursor's carbon has no sink in the model's main runs, so any that stays shuts the face, and limits the growth by assumption. A lack of deposition by the precursor alone, or a window's upper end, is therefore no sign that it's stable. In the other limit, if its carbon can also become graphite with no barrier, which may be too easy, the precursor alone first goes on depositing at 300 °C in rev-vdW-DF2. Only bare C atoms and chains become graphite, so any other fragments can jam the face, and delay that by over 100 K. RuO2 or RuO3 leaves as fast as its vapour pressure in the model allows at 550 to 650 °C in rev-vdW-DF2; 600 to 650 °C in r²SCAN+rVV10; 525 to 650 °C in optB88-vdW; 400 to 600 °C in RPBE. That rate is an upper bound, and the pressure can be several powers of ten off, so any etching, onset or end of growth there is unsure. Up to 400 °C the film is etched as RuO4 in only some functionals (200 to 400 °C in RPBE), so that may be their error.", "rev-vdW-DF2": 250.0, "r²SCAN+rVV10": 225.0, "optB88-vdW": 250.0, "RPBE": 0.0}], "agreement": {"margin": 25.0, "all methods but RPBE": {"on_each_member's_sign": {"agree": 3, "disagree": 0}, "on_each_pair's_order": {"agree": 0, "disagree": 0, "too_close_to_tell": 3}}, "all methods": {"on_each_member's_sign": {"agree": 0, "disagree": 0, "too_close_to_tell": 3}, "on_each_pair's_order": {"agree": 0, "disagree": 0, "too_close_to_tell": 3}}, "r²SCAN+rVV10 against rev-vdW-DF2": {"on_each_member's_sign": {"agree": 3, "disagree": 0}, "on_each_pair's_order": {"agree": 0, "disagree": 0, "too_close_to_tell": 3}, "mean_difference": -25.0, "mean_absolute_difference_as_percent_of_the_mean_size": 10.0, "mean_absolute_difference_in_changes_between_members_as_percent_of_their_mean_size": null}, "optB88-vdW against rev-vdW-DF2": {"on_each_member's_sign": {"agree": 3, "disagree": 0}, "on_each_pair's_order": {"agree": 0, "disagree": 0, "too_close_to_tell": 3}, "mean_difference": -8.33, "mean_absolute_difference_as_percent_of_the_mean_size": 3.3, "mean_absolute_difference_in_changes_between_members_as_percent_of_their_mean_size": null}, "RPBE against rev-vdW-DF2": {"on_each_member's_sign": {"agree": 0, "disagree": 0, "too_close_to_tell": 3}, "on_each_pair's_order": {"agree": 0, "disagree": 0, "too_close_to_tell": 3}, "mean_difference": -250.0, "mean_absolute_difference_as_percent_of_the_mean_size": 100.0, "mean_absolute_difference_in_changes_between_members_as_percent_of_their_mean_size": null}}}]}